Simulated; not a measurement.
{"material": "amorphous Ge₁₄Si₁₁Se₇₅", "family": "chalcogenide glasses", "design": {"Ge": 14, "As": 0, "Sb": 0, "Si": 11, "Ga": 0, "chalcogens": {"Se": 100}}, "nominal_atomic_percent": {"Ge": 14, "Si": 11, "Se": 75.0}, "method": "One small cell of this glass, which a learned potential quenched from the melt. r²SCAN-D3 in the DFT code relaxed the atoms without spin, in a cell whose volume the potential had set, and HSE06 was run on the result. A gap lies between a cell's highest filled and lowest empty levels at Γ. The gap without tail states leaves about four orbitals per hundred atoms out of each band. The formation energy is from the elements' crystals, with no correction. The quench is many orders of magnitude faster than any real melt's, and the glass has no hydrogen or pores, so a deposited film may be denser or lighter. This composition may crystallise or unmix when it is really melted. In tests r²SCAN-D3 lowered the potential's resting cells by 20 to 75 meV/atom, so the potential's structures are approximate.", "check_against_measurements": "None of these values has been checked against measurements.", "atoms_in_the_cell": {"Ge": 11, "Se": 60, "Si": 9}, "shows_crystalline_order": false, "formation_energy_ev_per_atom": -0.208, "r2scan_gap_ev": 0.801, "r2scan_gap_without_tail_states_ev": 1.708, "hse06_gap_ev": 1.297, "hse06_gap_without_tail_states_ev": 2.319, "relaxation": {"converged": true, "steps": 34, "energy_change_ev": -2.104, "largest_force_left_ev_per_angstrom": 0.047}, "structure_from_the_learned_potential": {"cubic_cell_side_angstrom": 13.862, "positions_angstrom": {"Ge": [[8.364, 12.012, 6.282], [7.523, 10.714, 0.246], [5.337, 12.548, 4.512], [13.415, 6.928, 11.555], [3.761, 13.528, 2.053], [9.843, 9.862, 8.947], [13.492, 7.194, 1.149], [10.404, 0.662, 5.188], [1.578, 1.068, 13.218], [2.044, 12.984, 10.133], [13.08, 8.152, 8.711]], "Se": [[7.061, 2.334, 9.811], [11.656, 3.219, 7.382], [1.133, 8.929, 0.536], [6.104, 9.236, 1.461], [9.829, 10.215, 0.08], [7.603, 5.475, 7.766], [3.566, 11.523, 3.317], [10.69, 12.272, 5.864], [7.486, 2.493, 13.54], [13.519, 9.19, 10.807], [4.991, 2.851, 7.043], [10.514, 0.357, 12.896], [0.843, 5.277, 1.851], [1.633, 2.35, 5.84], [12.156, 7.93, 2.991], [0.749, 8.101, 6.876], [1.751, 6.09, 12.049], [7.594, 6.015, 1.582], [4.231, 10.257, 6.905], [7.34, 11.296, 4.254], [3.606, 3.72, 0.129], [3.092, 8.325, 9.738], [7.484, 4.704, 5.541], [7.118, 12.932, 0.984], [12.351, 1.547, 4.165], [0.744, 12.978, 12.123], [7.814, 10.222, 7.799], [12.507, 6.003, 9.554], [9.664, 1.832, 7.099], [7.735, 8.105, 2.67], [4.885, 12.582, 6.859], [4.225, 7.158, 6.326], [4.074, 11.788, 10.413], [12.521, 10.24, 2.898], [5.161, 0.861, 3.565], [2.102, 4.962, 8.505], [8.943, 0.871, 3.319], [0.031, 2.86, 12.89], [6.74, 5.645, 11.627], [4.944, 13.0, 0.04], [11.904, 6.659, 13.346], [1.604, 0.602, 1.703], [4.762, 5.144, 10.185], [3.278, 5.459, 4.964], [10.075, 3.75, 11.466], [1.104, 11.567, 8.477], [10.321, 11.664, 10.405], [8.57, 6.503, 13.428], [3.588, 2.025, 12.354], [9.676, 4.867, 4.704], [10.982, 5.326, 6.6], [0.639, 1.586, 7.838], [6.947, 10.645, 11.82], [2.421, 1.356, 9.366], [10.79, 3.436, 1.291], [11.472, 9.269, 7.377], [13.415, 10.644, 0.766], [7.4, 0.21, 6.93], [11.802, 13.723, 0.954], [9.516, 8.223, 10.638]], "Si": [[3.064, 10.45, 8.863], [10.947, 1.438, 2.379], [6.044, 4.05, 8.679], [2.54, 7.134, 7.864], [7.789, 3.6, 11.559], [9.766, 2.486, 13.347], [1.449, 4.486, 13.651], [3.038, 3.973, 6.667], [9.186, 10.191, 11.753]]}}, "structure_relaxed_by_dft": {"cubic_cell_side_angstrom": 13.862, "positions_angstrom": {"Ge": [[8.059, 11.677, 6.288], [6.667, 9.994, 13.851], [5.169, 12.698, 4.107], [13.611, 7.163, 11.469], [3.255, 13.381, 1.847], [9.768, 9.662, 8.879], [13.53, 7.38, 1.047], [10.078, 0.839, 5.61], [1.658, 1.308, 13.158], [2.335, 13.23, 10.03], [13.3, 8.412, 8.651]], "Se": [[7.003, 2.39, 9.908], [11.838, 3.161, 7.752], [1.228, 9.105, 0.427], [5.352, 8.694, 1.493], [9.043, 9.862, 0.007], [7.956, 5.713, 8.214], [3.103, 11.716, 3.551], [10.29, 12.372, 6.18], [7.752, 1.97, 13.486], [0.018, 9.406, 10.723], [5.35, 3.258, 6.935], [11.14, 0.262, 13.159], [0.884, 5.458, 1.746], [2.182, 2.315, 5.659], [12.152, 8.16, 2.825], [0.955, 8.55, 6.784], [1.94, 6.458, 12.092], [7.402, 5.592, 1.985], [4.482, 10.713, 6.725], [7.09, 11.331, 4.115], [3.587, 3.933, 0.347], [3.658, 8.482, 9.314], [8.029, 5.903, 5.906], [6.291, 12.326, 0.304], [12.043, 1.311, 4.385], [0.983, 13.206, 11.996], [7.903, 9.582, 7.361], [12.8, 6.226, 9.434], [9.786, 2.204, 7.572], [7.054, 7.764, 2.804], [4.767, 13.081, 6.559], [4.453, 7.281, 5.995], [4.343, 11.952, 10.275], [13.629, 9.848, 3.541], [5.033, 0.809, 2.837], [2.086, 5.208, 7.994], [8.516, 1.229, 3.871], [0.233, 3.123, 12.61], [7.01, 5.52, 12.097], [3.986, 12.346, 13.68], [12.025, 6.773, 13.169], [1.264, 0.754, 1.583], [4.874, 5.316, 10.227], [3.488, 5.641, 4.587], [10.224, 3.552, 11.554], [1.319, 11.806, 8.417], [9.499, 11.456, 10.409], [8.706, 5.827, 0.086], [3.888, 2.066, 12.814], [9.875, 4.628, 5.006], [11.727, 5.131, 6.198], [1.101, 1.94, 7.737], [6.388, 9.367, 11.581], [2.736, 1.622, 9.393], [10.883, 3.187, 1.457], [11.601, 9.477, 7.408], [0.084, 10.884, 1.485], [6.92, 13.48, 7.411], [10.202, 13.366, 1.327], [9.613, 7.943, 10.485]], "Si": [[3.303, 10.677, 8.711], [10.489, 1.337, 2.685], [6.189, 4.283, 8.828], [2.753, 7.344, 7.527], [7.902, 3.442, 11.723], [10.013, 2.245, 13.395], [1.551, 4.743, 13.547], [3.346, 4.191, 6.366], [8.651, 9.683, 11.622]]}}, "run_times": ["a learned potential's quench at 0.5 K/ps in LAMMPS, 4 melts to a run, 4 runs (400 atoms): 5,060 to 5,116 s each on 4 vCPUs (AMD EPYC).", "a learned potential's quench of 6 small cells in LAMMPS (80 atoms): 242 s on 4 vCPUs (AMD EPYC).", "r²SCAN-D3 relaxation, 6 runs (80 atoms): 177 to 484 s each on 16 vCPUs (AMD EPYC, Intel Xeon).", "r²SCAN-D3 single point, 6 runs (80 atoms): 11 to 23 s each on 16 vCPUs (AMD EPYC, Intel Xeon).", "HSE06 single point, 6 runs (80 atoms): 39 to 93 s each on 16 vCPUs (AMD EPYC, Intel Xeon)."]}